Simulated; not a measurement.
{"property": "how strain changes a point defect's energies", "host": "4H-SiC", "formula": "SiC", "defect": "Mg on a site of Si paired with N on a site of C", "symbol": "Mg_Si–N_C", "method": "Plane-wave PAW DFT, in a supercell of 400 sites with one k-point at Γ, Gaussian smearing of 0.01 eV and no symmetry, at 0 K and without vibrations, dispersion or spin–orbit coupling. Each charge starts from its own lowest site, structure and spin, which a search of many sites, rebonded shapes and random moves had found in r²SCAN and HSE06, without strain and with an older build. HSE06 relaxed the atoms to 0.005 eV/Å without strain, and to 0.01 at each strain of the series. DD-r²SCAN and r²SCAN each moved the atoms again, without strain. Each method has its own lattice and elastic constants, and its cutoff's middle is 510 eV in HSE06, 570 eV in DD-r²SCAN and 570 eV in r²SCAN. DD-r²SCAN is a dielectric-dependent global hybrid on r²SCAN, whose 15.1% of exact exchange is the inverse of r²SCAN's optical permittivity. G₀W₀ gives only the slope of the host's gap, on r²SCAN's orbitals and lattice and among 6×6×2 k-points. Each relaxed cell was searched for lower electronic states, with an open shell's net spin held. A strained one starts from the unstrained structure and magnetic order, so another form may come lower under strain. Dipoles come from the stress less the perfect supercell's, averaged over the defect's own symmetry. Charged formation energies have Kumagai and Oba's correction, with r²SCAN's static permittivity and its slope in the strain. Their dipoles take the band edge's own slope, in place of the program's estimated offset.", "known_error": "Against measurements, and as a share of their mean size, HSE06 missed the volumes of 12 dopants in Si, Ge, GaAs and diamond by 20% on average, the pressure shifts of 16 levels in Si, Ge, GaAs and InP by 19%, and the traceless dipoles of 6 defects in Si and diamond by 26%, with every clear sign right. Most of those levels' shifts are largely the band's own. No other host was checked, and so no oxide or nitride.", "definitions": "Strain and stress are positive in tension. The conventional cell's a lies along x and its b in the plane of x and y, and tensors are listed as xx, yy, zz, yz, xz and xy. The elastic dipole is minus the formation energy's slope in the strain, with the atoms' chemical potentials fixed. The relaxation volume is that energy's slope in the pressure, where 1 Å³ is 6.24 meV/GPa. It's the crystal's change of volume at a fixed number of sites. An atom's listed neighbours are only its nearest, and may leave out bonds that are over about a tenth longer. A charged defect's values depend on where its electrons go, and have the Fermi level tied to the valence band's top unless they name the conduction band. Where a strain splits either edge, dipoles and slopes take its mean, while the series takes the highest valence state and the lowest conduction one. Under biaxial strain the crystal is a film on the named plane with a free face, and under uniaxial stress a bar along the named direction with free sides, both by linear elasticity. Slopes are for the printed orientation under each equivalent plane or direction. The series takes at each sign the one that lowers the energy most, as if the defect could turn. Each charge is oriented and turned by itself, so the difference of two charges' printed slopes needn't be a level's. The values hold only for the printed form and its copies under the host's symmetry. Any form on an unlike site or along an unlike bond (basal instead of along c, or the reverse) wasn't strained, though it can lie close in energy and have slopes of the other sign.", "notes": [], "host_crystal": {"space_group": "P6_3mc", "a_b_c_Å": {"HSE06": [3.073, 3.073, 10.056], "DD-r²SCAN": [3.069, 3.069, 10.048], "r²SCAN": [3.078, 3.078, 10.077]}, "volume_per_atom_Å3": {"HSE06": 10.28, "DD-r²SCAN": 10.25, "r²SCAN": 10.33}, "bulk_modulus_GPa": {"HSE06": 232, "DD-r²SCAN": 235, "r²SCAN": 227}, "elastic_constants_in_HSE06_GPa": {"C11": 528, "C12": 115, "C13": 57, "C33": 577, "C44": 171, "C66": 207}, "band_gap_eV": {"HSE06": 3.15, "DD-r²SCAN": 3.51, "r²SCAN": 2.61}, "gap_under_pressure_meV_per_GPa": {"HSE06": 2.3, "DD-r²SCAN": 3.0, "r²SCAN": 2.3, "G₀W₀": 4.4}, "dipole_to_add_per_unit_charge_for_the_conduction_band_in_HSE06_eV": [-2.6, -2.6, 6.8, 0.0, 0.0, 0.0]}, "states": [{"charge": 1, "net_spin_μB": 2, "structure_in_HSE06": {"point_group_within_0.04_Å": "m", "in_words": "One N has 3 Si at 1.82 to 1.83 Å and 1 Mg at 2.03 Å, and lies 0.24 Å from a site of C, which in the perfect crystal has 4 neighbours at a mean 1.88 Å. One Mg has 1 N at 2.03 Å and 3 C at 2.12 to 2.15 Å, and lies on a site of Si, which in the perfect crystal has 4 neighbours at a mean 1.88 Å. The largest moments, in μB, are 0.35 on C, 0.35 on C, 0.33 on C and 0.12 on Mg.", "nearest_atoms_Å": ["N -0.84 0.48 -0.31", "Mg 0.84 -0.48 0.31", "Si -2.22 -0.49 0.37", "Si -0.69 0.40 -2.13", "Si -0.69 2.17 0.37", "C 0.91 -2.52 -0.29", "C 2.63 0.47 -0.29", "C 0.91 -0.53 2.46"]}, "Bader_charges_and_volumes_in_HSE06": "N -2.41 e and 15.0 Å³; Mg +1.63 e and 5.2 Å³; the perfect host's C -2.87 e and 16.3 Å³; the perfect host's Si +2.87 e and 4.3 Å³", "elastic_dipole_eV": {"HSE06": [11.6, 7.5, 0.0, -1.2, 2.0, -3.5], "DD-r²SCAN": [11.5, 7.4, -0.2, -1.2, 2.0, -3.5], "r²SCAN": [11.3, 7.3, -0.5, -1.1, 1.9, -3.5]}, "relaxation_volume_Å3": {"HSE06": 4.3, "DD-r²SCAN": 4.2, "r²SCAN": 4.2}, "relaxation_volume_with_the_Fermi_level_at_the_conduction_band_Å3": {"HSE06": 4.7, "DD-r²SCAN": 4.7, "r²SCAN": 4.6}, "slopes_of_the_formation_energy": {"meV_per_%_of_biaxial_strain": {"(0 0 1)": {"HSE06": -190, "DD-r²SCAN": -190, "r²SCAN": -186}}, "meV_per_%_of_strain_under_uniaxial_stress": {"[1 0 0], [0 1 0]": {"HSE06": -100, "DD-r²SCAN": -100, "r²SCAN": -99}, "[1 1 0]": {"HSE06": -26, "DD-r²SCAN": -26, "r²SCAN": -27}}}}, {"charge": 0, "net_spin_μB": 1, "structure_in_HSE06": {"point_group_within_0.04_Å": "1", "in_words": "One N has 3 Si at 1.82 Å and 1 Mg at 2.06 Å, and lies 0.24 Å from a site of C, which in the perfect crystal has 4 neighbours at a mean 1.88 Å. One Mg has 1 N at 2.06 Å and 3 C at 2.06 to 2.17 Å, and lies on a site of Si, which in the perfect crystal has 4 neighbours at a mean 1.88 Å. The largest moments, in μB, are 0.41 on C.", "nearest_atoms_Å": ["N -0.85 0.47 -0.34", "Mg 0.85 -0.47 0.34", "Si -2.23 -0.49 0.35", "Si -0.70 0.39 -2.15", "Si -0.69 2.16 0.35", "C 2.58 0.45 -0.33", "C 0.87 -0.53 2.41", "C 0.89 -2.54 -0.33"]}, "Bader_charges_and_volumes_in_HSE06": "N -2.41 e and 15.0 Å³; Mg +1.64 e and 5.1 Å³", "elastic_dipole_eV": {"HSE06": [9.2, 3.8, 5.6, -1.1, 0.4, -2.8], "DD-r²SCAN": [9.3, 3.8, 5.4, -1.1, 0.4, -2.6], "r²SCAN": [8.2, 3.4, 6.1, -0.2, 0.3, -4.1]}, "relaxation_volume_Å3": {"HSE06": 4.3, "DD-r²SCAN": 4.2, "r²SCAN": 4.2}, "slopes_of_the_formation_energy": {"meV_per_%_of_biaxial_strain": {"(0 0 1)": {"HSE06": -119, "DD-r²SCAN": -121, "r²SCAN": -105}}, "meV_per_%_of_strain_under_uniaxial_stress": {"[1 0 0]": {"HSE06": -80, "DD-r²SCAN": -82, "r²SCAN": -70}, "[1 1 0]": {"HSE06": -1, "DD-r²SCAN": -4, "r²SCAN": 15}, "[0 1 0]": {"HSE06": -60, "DD-r²SCAN": -59, "r²SCAN": -70}}}}, {"charge": -1, "net_spin_μB": 0, "structure_in_HSE06": {"point_group_within_0.1_Å": "m", "in_words": "One N has 3 Si at 1.81 to 1.82 Å and 1 Mg at 2.10 Å, and lies 0.23 Å from a site of C, which in the perfect crystal has 4 neighbours at a mean 1.88 Å. One Mg has 3 C at 2.07 to 2.09 Å and 1 N at 2.10 Å, and lies on a site of Si, which in the perfect crystal has 4 neighbours at a mean 1.88 Å.", "nearest_atoms_Å": ["N -0.86 0.50 -0.34", "Mg 0.86 -0.50 0.34", "Si -2.23 -0.48 0.35", "Si -0.70 2.17 0.35", "Si -0.70 0.40 -2.14", "C 0.86 -2.46 -0.32", "C 2.56 0.48 -0.32", "C 0.86 -0.50 2.42"]}, "Bader_charges_and_volumes_in_HSE06": "N -2.41 e and 15.0 Å³; Mg +1.65 e and 4.9 Å³", "elastic_dipole_eV": {"HSE06": [6.5, 5.6, 7.1, -0.5, 0.8, -0.8], "DD-r²SCAN": [6.6, 5.6, 7.0, -0.5, 0.8, -0.8], "r²SCAN": [6.2, 5.4, 6.8, -0.5, 0.8, -0.7]}, "relaxation_volume_Å3": {"HSE06": 4.4, "DD-r²SCAN": 4.4, "r²SCAN": 4.3}, "relaxation_volume_with_the_Fermi_level_at_the_conduction_band_Å3": {"HSE06": 4.0, "DD-r²SCAN": 3.9, "r²SCAN": 4.0}, "slopes_of_the_formation_energy": {"meV_per_%_of_biaxial_strain": {"(0 0 1)": {"HSE06": -107, "DD-r²SCAN": -109, "r²SCAN": -104}}, "meV_per_%_of_strain_under_uniaxial_stress": {"[1 0 0], [0 1 0]": {"HSE06": -48, "DD-r²SCAN": -49, "r²SCAN": -47}, "[1 1 0]": {"HSE06": -31, "DD-r²SCAN": -33, "r²SCAN": -31}}}}], "levels": [{"transition": "(+1/0)", "above_the_valence_band_eV": {"HSE06": 0.31, "DD-r²SCAN": 0.44, "r²SCAN": 0.05}, "growth_of_its_distance_from_the_valence_band_meV_per_GPa": {"HSE06": 0, "DD-r²SCAN": 0, "r²SCAN": 0}, "growth_of_its_distance_from_the_conduction_band_meV_per_GPa": {"HSE06": 3, "DD-r²SCAN": 3, "r²SCAN": 3}}, {"transition": "(0/-1)", "above_the_valence_band_eV": {"HSE06": 0.75, "DD-r²SCAN": 0.91, "r²SCAN": 0.51}, "growth_of_its_distance_from_the_valence_band_meV_per_GPa": {"HSE06": 1, "DD-r²SCAN": 1, "r²SCAN": 1}, "growth_of_its_distance_from_the_conduction_band_meV_per_GPa": {"HSE06": 1, "DD-r²SCAN": 2, "r²SCAN": 1}}], "agreement_of_the_methods": "Each of the defect's volumes and slopes has 3 methods. Of the 15 that aren't close to zero, they differ on the sign of 1 (the uniaxial slope for the charge 0 on [1 1 0]), and their range is a median 4% of the largest size.", "series_in_HSE06": {"hydrostatic_pressure": {"volume_change_%": [-1.5, 0.0, 1.5], "pressure_GPa": [3.6, 0.0, -3.38], "band_gap_eV": [3.153, 3.146, 3.138], "charge_+1": {"change_in_formation_energy_meV": [95, 0, -94], "the_same_at_the_conduction_band_meV": [102, 0, -102], "mean_distance_from_N_to_its_3_nearest_Si_Å": [1.816, 1.824, 1.833], "mean_distance_from_Mg_to_its_1_nearest_N_Å": [2.021, 2.033, 2.045]}, "charge_0": {"change_in_formation_energy_meV": [93, 0, -94], "mean_distance_from_N_to_its_3_nearest_Si_Å": [1.812, 1.82, 1.828], "mean_distance_from_Mg_to_its_1_nearest_N_Å": [2.051, 2.065, 2.078]}, "charge_-1": {"change_in_formation_energy_meV": [95, 0, -97], "mean_distance_from_N_to_its_3_nearest_Si_Å": [1.806, 1.814, 1.823], "mean_distance_from_Mg_to_its_3_nearest_C_Å": [2.063, 2.076, 2.088]}, "(+1/0)_above_the_valence_band_eV": [0.306, 0.308, 0.309], "(0/-1)_above_the_valence_band_eV": [0.757, 0.755, 0.751]}, "biaxial_strain_on_(0 0 1)": {"strain_%": [-2.0, -1.0, 0.0, 1.0, 2.0], "stress_GPa": [-13.7, -6.58, 0.0, 6.06, 11.62], "volume_change_per_unit_strain": 1.8, "band_gap_eV": [2.986, 3.073, 3.146, 3.145, 3.042], "rise_of_the_valence_top_beyond_its_mean_slope_meV": [13, 3, 0, 64, 161], "charge_+1": {"change_in_formation_energy_meV": [366, 188, 0, -133, -241], "the_same_at_the_conduction_band_meV": [206, 115, 0, -134, -345], "mean_distance_from_N_to_its_3_nearest_Si_Å": [1.808, 1.816, 1.824, 1.833, 1.841], "mean_distance_from_Mg_to_its_1_nearest_N_Å": [2.005, 2.018, 2.033, 2.049, 2.066]}, "charge_0": {"change_in_formation_energy_meV": [203, 110, 0, -127, -268], "mean_distance_from_N_to_its_3_nearest_Si_Å": [1.804, 1.812, 1.82, 1.828, 1.836], "mean_distance_from_Mg_to_its_1_nearest_N_Å": [2.03, 2.046, 2.065, 2.083, 2.103]}, "charge_-1": {"change_in_formation_energy_meV": [184, 100, 0, -174, -388], "mean_distance_from_N_to_its_3_nearest_Si_Å": [1.798, 1.807, 1.814, 1.822, 1.83], "mean_distance_from_Mg_to_its_3_nearest_C_Å": [2.045, 2.06, 2.076, 2.091, 2.107]}, "(+1/0)_above_the_valence_band_eV": [0.144, 0.23, 0.308, 0.314, 0.28], "(0/-1)_above_the_valence_band_eV": [0.736, 0.744, 0.755, 0.707, 0.635]}, "uniaxial_stress_along_[1 0 0]_unless_another_is_named": {"strain_%": [-1.0, 0.0, 1.0], "stress_GPa": [-5.12, 0.0, 4.87], "volume_change_per_unit_strain": 0.71, "band_gap_eV": [3.04, 3.146, 3.069], "rise_of_the_valence_top_beyond_its_mean_slope_meV": [55, 0, 50], "charge_+1": {"direction": ["[1 1 0]", null, "[1 0 0]"], "change_in_formation_energy_meV": [73, 0, -55], "the_same_at_the_conduction_band_meV": [-33, 0, -132], "mean_distance_from_N_to_its_3_nearest_Si_Å": [1.818, 1.824, 1.826], "mean_distance_from_Mg_to_its_1_nearest_N_Å": [2.029, 2.033, 2.041]}, "charge_0": {"direction": ["[1 1 0]", null, "[1 0 0]"], "change_in_formation_energy_meV": [-11, 0, -83], "mean_distance_from_N_to_its_3_nearest_Si_Å": [1.814, 1.82, 1.822], "mean_distance_from_Mg_to_its_1_nearest_N_Å": [2.061, 2.065, 2.075]}, "charge_-1": {"direction": ["[1 1 0]", null, "[1 0 0]"], "change_in_formation_energy_meV": [-27, 0, -101], "mean_distance_from_N_to_its_3_nearest_Si_Å": [1.809, 1.814, 1.816], "mean_distance_from_Mg_to_its_3_nearest_C_Å": [2.069, 2.076, 2.081]}, "(+1/0)_above_the_valence_band_eV": [0.224, 0.308, 0.28], "(0/-1)_above_the_valence_band_eV": [0.739, 0.755, 0.736]}}, "run_times": ["HSE06 relaxation and search for lower states of the perfect supercell, in the DFT code (400 atoms): 40 s on one H200.", "HSE06 relaxation and search for lower states, in the DFT code, 3 runs (400 atoms): 45 to 58 s each on one H100.", "HSE06 relaxations and searches for lower states under strain of the perfect supercell, in the DFT code, 2 runs (400 atoms): 72 to 78 s each on one H200.", "HSE06 relaxations and searches for lower states under strain of the perfect supercell, in the DFT code, 2 runs (400 atoms): 73 to 140 s each on one H100.", "HSE06 relaxations and searches for lower states under strain, in the DFT code, 3 runs (400 atoms): 277 to 304 s each on one H100.", "DD-r²SCAN relaxation and search for lower states of the perfect supercell, in the DFT code (400 atoms): 55 s on one H200.", "DD-r²SCAN relaxation and search for lower states, in the DFT code, 3 runs (400 atoms): 59 to 67 s each on one H100.", "r²SCAN relaxation and search for lower states of the perfect supercell, in the DFT code (400 atoms): 135 s on 16 vCPUs (AMD EPYC).", "r²SCAN relaxation and search for lower states, in the DFT code, 3 runs (400 atoms): 350 to 654 s each on 16 vCPUs (AMD EPYC 9755, Intel Xeon 6975P-C)."]}